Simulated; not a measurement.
{"series": "Adsorption of NO on wurtzite ZnO(10-10)", "what_changes": "how the surface is ended", "about": "These values are gathered from the members' own records, and the series may have further members that aren't given here. A pair of members is compared in the methods that have both. The methods disagree on it if two put it in opposite orders, each by more than any stated margin, and it's otherwise too close to tell if one is within that margin. Signs are counted likewise. A percentage is null where the mean size is within the margin. Agreement between methods doesn't show that they're right.", "quantities": [{"quantity": "adsorption energy, in eV", "methods_and_checks": ["Plane-wave PAW DFT, with one adsorbate in a periodic slab's cell. A learned potential proposed the poses, r²SCAN+rVV10 relaxed the best, and the other functionals took its lowest structure, which they relaxed again on metals and left as it was elsewhere, so another form may be lower in them. Each value is for the lowest structure found in which the adsorbate stays whole, counted from the clean slab and the free adsorbate, and is negative for binding. A member that reacted in every start, or in effect in its lowest structure, is missing. Reactions weren't searched for and no barrier was calculated, so a member with no remark on a lower product may be only metastable too. Members can also differ in their cell, as each one's coverage shows, and unlike surfaces in their slab's thickness and in how fully they're ended."], "members": [{"member": "bare wurtzite ZnO(10-10)", "note": "0.7 per nm²; N bonded to the surface's Zn at 2.21 Å; its class is unchecked against measurements", "r²SCAN+rVV10": -0.6, "rev-vdW-DF2": -0.54, "RPBE-D3": -0.49, "HSE06-D3": -0.4, "ωB97M-V": -0.38}, {"member": "fluorinated wurtzite ZnO(10-10), with 11.9 F per nm²", "note": "0.7 per nm²; N partly bonded to the surface's Zn at 2.40 Å; counted from a metastable form of the clean slab; its class is unchecked against measurements; its own record has a doubt", "r²SCAN+rVV10": -0.4, "rev-vdW-DF2": -0.34, "RPBE-D3": -0.24, "HSE06-D3": -0.19}, {"member": "hydroxylated wurtzite ZnO(10-10), with 3.0 terminal OH, 3.0 bridging OH and 3.0 H₂O per nm²", "note": "0.7 per nm²; no bond to the surface; its class is unchecked against measurements", "r²SCAN+rVV10": -0.25, "rev-vdW-DF2": -0.17, "RPBE-D3": -0.18, "HSE06-D3": -0.15, "ωB97M-V": -0.19}], "agreement": {"margin": 0.05, "all methods": {"on_each_member's_sign": {"agree": 3, "disagree": 0}, "on_each_pair's_order": {"agree": 2, "disagree": 0, "too_close_to_tell": 1}}, "rev-vdW-DF2 against r²SCAN+rVV10": {"on_each_member's_sign": {"agree": 3, "disagree": 0}, "on_each_pair's_order": {"agree": 3, "disagree": 0}, "mean_difference": 0.0667, "mean_absolute_difference_as_percent_of_the_mean_size": 16.0, "mean_absolute_difference_in_changes_between_members_as_percent_of_their_mean_size": 5.7}, "RPBE-D3 against r²SCAN+rVV10": {"on_each_member's_sign": {"agree": 3, "disagree": 0}, "on_each_pair's_order": {"agree": 3, "disagree": 0}, "mean_difference": 0.113, "mean_absolute_difference_as_percent_of_the_mean_size": 27.2, "mean_absolute_difference_in_changes_between_members_as_percent_of_their_mean_size": 25.7}, "HSE06-D3 against r²SCAN+rVV10": {"on_each_member's_sign": {"agree": 3, "disagree": 0}, "on_each_pair's_order": {"agree": 2, "disagree": 0, "too_close_to_tell": 1}, "mean_difference": 0.17, "mean_absolute_difference_as_percent_of_the_mean_size": 40.8, "mean_absolute_difference_in_changes_between_members_as_percent_of_their_mean_size": 31.4}, "ωB97M-V against r²SCAN+rVV10": {"on_each_member's_sign": {"agree": 2, "disagree": 0}, "on_each_pair's_order": {"agree": 1, "disagree": 0}, "mean_difference": 0.14, "mean_absolute_difference_as_percent_of_the_mean_size": 32.9, "mean_absolute_difference_in_changes_between_members_as_percent_of_their_mean_size": 45.7}}}]}